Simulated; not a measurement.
{"series": "The 180° wall on (10-10), the zigzag inversion boundary IDB*, in AlN with about 12% of its Al replaced, in arrangement 3", "what_changes": "the guests", "about": "These values are gathered from the members' own records, and the series may have further members that aren't given here. A pair of members is compared in the methods that have both. The methods disagree on it if two put it in opposite orders, each by more than any stated margin, and it's otherwise too close to tell if one is within that margin. Signs are counted likewise. A percentage is null where the mean size is within the margin. Agreement between methods doesn't show that they're right.", "quantities": [{"quantity": "the wall's energy, in mJ/m²", "methods_and_checks": ["Plane-wave PAW DFT at 0 K in the DFT code. The structures are r²SCAN+rVV10's, and the other methods are single points on those, scaled to their own lattices. No directly measured wall energy was found to check these against."], "members": [{"member": "B", "r²SCAN+rVV10": 255.0, "r²SCAN": 242.0, "PBEsol": 248.0, "LDA": 263.0, "HSE06": 243.0}, {"member": "Sc", "r²SCAN+rVV10": 221.0, "r²SCAN": 211.0, "PBEsol": 213.0, "LDA": 224.0, "HSE06": 211.0}], "agreement": {"margin": 10.0, "all methods": {"on_each_member's_sign": {"agree": 2, "disagree": 0}, "on_each_pair's_order": {"agree": 1, "disagree": 0}}, "r²SCAN against r²SCAN+rVV10": {"on_each_member's_sign": {"agree": 2, "disagree": 0}, "on_each_pair's_order": {"agree": 1, "disagree": 0}, "mean_difference": -11.5, "mean_absolute_difference_as_percent_of_the_mean_size": 4.8, "mean_absolute_difference_in_changes_between_members_as_percent_of_their_mean_size": 8.8}, "PBEsol against r²SCAN+rVV10": {"on_each_member's_sign": {"agree": 2, "disagree": 0}, "on_each_pair's_order": {"agree": 1, "disagree": 0}, "mean_difference": -7.5, "mean_absolute_difference_as_percent_of_the_mean_size": 3.2, "mean_absolute_difference_in_changes_between_members_as_percent_of_their_mean_size": 2.9}, "LDA against r²SCAN+rVV10": {"on_each_member's_sign": {"agree": 2, "disagree": 0}, "on_each_pair's_order": {"agree": 1, "disagree": 0}, "mean_difference": 5.5, "mean_absolute_difference_as_percent_of_the_mean_size": 2.3, "mean_absolute_difference_in_changes_between_members_as_percent_of_their_mean_size": 14.7}, "HSE06 against r²SCAN+rVV10": {"on_each_member's_sign": {"agree": 2, "disagree": 0}, "on_each_pair's_order": {"agree": 1, "disagree": 0}, "mean_difference": -11.0, "mean_absolute_difference_as_percent_of_the_mean_size": 4.6, "mean_absolute_difference_in_changes_between_members_as_percent_of_their_mean_size": 5.9}}}, {"quantity": "the mean barrier to one step of the wall, in mJ/m²", "methods_and_checks": ["Plane-wave PAW DFT at 0 K in the DFT code. The structures are r²SCAN+rVV10's, and the other methods are single points on those, scaled to their own lattices. These barriers are for a periodic cell, and none has been checked against a measurement. In AlN eight defects' effects on one changed by 100% of their mean size, on average, in a cell of twice the area. The wall was held flat, so that all the rows of atoms in one plane reverse together. A wall that moves row by row meets lower barriers."], "members": [{"member": "B", "r²SCAN+rVV10": 495.0, "r²SCAN": 491.0, "PBEsol": 461.0, "LDA": 486.0, "HSE06": 491.0}, {"member": "Sc", "r²SCAN+rVV10": 516.0, "r²SCAN": 515.0, "PBEsol": 465.0, "LDA": 489.0, "HSE06": 509.0}], "agreement": {"margin": 10.0, "all methods": {"on_each_member's_sign": {"agree": 2, "disagree": 0}, "on_each_pair's_order": {"agree": 0, "disagree": 0, "too_close_to_tell": 1}}, "r²SCAN against r²SCAN+rVV10": {"on_each_member's_sign": {"agree": 2, "disagree": 0}, "on_each_pair's_order": {"agree": 1, "disagree": 0}, "mean_difference": -2.5, "mean_absolute_difference_as_percent_of_the_mean_size": 0.5, "mean_absolute_difference_in_changes_between_members_as_percent_of_their_mean_size": 14.3}, "PBEsol against r²SCAN+rVV10": {"on_each_member's_sign": {"agree": 2, "disagree": 0}, "on_each_pair's_order": {"agree": 0, "disagree": 0, "too_close_to_tell": 1}, "mean_difference": -42.5, "mean_absolute_difference_as_percent_of_the_mean_size": 8.4, "mean_absolute_difference_in_changes_between_members_as_percent_of_their_mean_size": 81.0}, "LDA against r²SCAN+rVV10": {"on_each_member's_sign": {"agree": 2, "disagree": 0}, "on_each_pair's_order": {"agree": 0, "disagree": 0, "too_close_to_tell": 1}, "mean_difference": -18.0, "mean_absolute_difference_as_percent_of_the_mean_size": 3.6, "mean_absolute_difference_in_changes_between_members_as_percent_of_their_mean_size": 85.7}, "HSE06 against r²SCAN+rVV10": {"on_each_member's_sign": {"agree": 2, "disagree": 0}, "on_each_pair's_order": {"agree": 1, "disagree": 0}, "mean_difference": -5.5, "mean_absolute_difference_as_percent_of_the_mean_size": 1.1, "mean_absolute_difference_in_changes_between_members_as_percent_of_their_mean_size": 14.3}}}]}